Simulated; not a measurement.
{"formula": "SrSb2F12", "space_group": "C2", "property": "orbital make-up of the electronic states", "method": {"name": "r²SCAN+rVV10, with Löwdin's projections of the states", "program": "our DFT code", "known_error": "In our tests on 61 crystals, our DFT code and VASP agreed within 0.05 eV on a centre and 1 point on a share nine times in ten, but another choice of orbitals often changes a share by 10 to 60% of itself, and typically moves a centre by 0.1 eV, or by 0.3 for an early metal's d and 0.7 for a metal's p."}, "notes": ["Our DFT code projects the states on free atoms' orbitals, made orthogonal by Löwdin's method, and our own script averages over energy, so counts and shares are approximate.", "A shell's centre is the mean energy of the middle 80% of its filled states, over all its element's atoms, and its marks are the means around their 10% and 90% points. Its count includes its share of the bonds, so a formally empty shell has one too.", "What a shell has below the lowest energy that is counted, as in the 2s bands of N, O and F, is left out, so its count can be short.", "Energies are from the valence-band top, and states are counted down to −12 eV, or −17 for Sb 5s. A shell may have gaps between its marks, so its centre is a mean and needn't be a level. Weight in a distant band can pull a mark far out, and the centre too.", "The shares of the highest filled and the lowest empty state are means over any states that are degenerate with them. Those within 0.3 eV can differ, since a flatter band nearby can outweigh that state.", "The rest of the states lies in shells that aren't named, such as most elements' outer s, or in no orbital, as between the atoms. Most metals' empty p shells aren't projected on, so their neighbours' counts and shares take in part of that weight.", "The empty d shell of Sr is projected on for the shares, and not for the counts.", "The d shell of Sr is wide enough to take in part of the neighbours' states, so its weight in the filled states can be too high.", "These states are calculated without spin–orbit coupling, which would split Sb 5p.", "The remaining notes are on the crystal's structure and ground state.", "The gap of a halide in r²SCAN+rVV10 is typically 25 to 35% too narrow, by our tests."], "caution": "The crystal's structure or ground state is in some doubt; see the notes after the results.", "structure": {"cell": {"a": 5.233, "b": 8.953, "c": 9.704, "beta": 100.85}, "sites": [["Sr", "2a", 0, 0, 0], ["Sb", "4c", 0.0968, 0.6645, 0.2809], ["F", "4c", 0.0723, 0.5156, 0.8521], ["F", "4c", 0.1104, 0.8017, 0.8509], ["F", "4c", 0.1663, 0.1791, 0.8513], ["F", "4c", 0.1815, 0.6529, 0.6251], ["F", "4c", 0.2004, 0.0131, 0.625], ["F", "4c", 0.2334, 0.325, 0.6215]], "relaxed_in": "r²SCAN+rVV10", "starting_structure": "a guess, made by putting other elements into another crystal's structure, and relaxing or resizing it with learned potentials"}, "values": {"filled_shells": {"Sb 5s": {"electrons_per_atom": 0.6, "centre_eV": -6.67, "lower_mark_eV": -6.7, "upper_mark_eV": -6.3}, "Sb 5p": {"electrons_per_atom": 0.8, "centre_eV": -3.49, "lower_mark_eV": -3.8, "upper_mark_eV": -1.7}, "F 2p": {"electrons_per_atom": 5.6, "centre_eV": -1.47, "lower_mark_eV": -3.8, "upper_mark_eV": -0.2}}, "shares_within_0.3_eV_of_the_valence_band_top_percent": {"F 2p": 99, "the rest": 1}, "shares_within_0.3_eV_of_the_conduction_band_bottom_percent": {"Sb 5s": 42, "F 2p": 30, "Sb 5p": 1, "the rest": 27}, "shares_of_the_highest_filled_state_percent": {"F 2p": 99, "the rest": 1}, "shares_of_the_lowest_empty_state_percent": {"Sb 5s": 40, "F 2p": 28, "the rest": 32}}, "ground_state": {"method": "r²SCAN+rVV10", "program": "our DFT code", "energy_above_hull_meV_per_atom": 33, "magnetic_order": "none"}, "notes_on_the_results": {"notes": ["The remaining notes are on the crystal's structure and ground state.", "The crystal's relaxation began in space group P1 with 15 atoms in the primitive cell, and ended within 0.03 Å of the higher symmetry of space group C2.", "The crystal lies 33 meV per atom above another structure of this formula, one built by analogy with a form of AgSb₂F₁₂, in space group P-1."]}, "run_times": {"this_property": ["Our DFT code, r²SCAN+rVV10 single point with density of states, 2 runs (15 atoms, 108 k-points, 1,014-point k-mesh for the density of states): 72 to 92 s each on 16 vCPUs (AMD EPYC).", "Of these, the runs added for the analysis of the shells (methods run: r²SCAN+rVV10) used 25 vCPU-minutes.", "Of these, the runs added for the analysis of the band edges (methods run: r²SCAN+rVV10) used 19 vCPU-minutes.", "A calculation may also rest on runs that weren't added for it."]}}